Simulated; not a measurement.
{"series": "Pairs of B on a site of C with a defect on a site of C in diamond, at the charge +1", "what_changes": "the partner", "about": "These values are gathered from the members' own records, and the series may have further members that aren't given here. A pair of members is compared in the methods that have both. The methods disagree on it if two put it in opposite orders, each by more than any stated margin, and it's otherwise too close to tell if one is within that margin. Signs are counted likewise. A percentage is null where the mean size is within the margin. Agreement between methods doesn't show that they're right.", "quantities": [{"quantity": "the relaxation volume with the Fermi level tied to the conduction band's edge, in Å³", "methods_and_checks": ["Plane-wave PAW DFT, from supercells' stresses, with each method on its own lattice. Against measurements, and as a share of their mean size, HSE06 missed the volumes of 12 dopants in Si, Ge, GaAs and diamond by 20% on average, the pressure shifts of 16 levels in Si, Ge, GaAs and InP by 19%, and the traceless dipoles of 6 defects in Si and diamond by 26%, with every clear sign right. Most of those levels' shifts are largely the band's own. No other host was checked, and so no oxide or nitride."], "members": [{"member": "Al on a site of C", "HSE06": 11.2, "DD-r²SCAN": 11.3, "r²SCAN": 11.6}, {"member": "Ge on a site of C", "HSE06": 12.6, "DD-r²SCAN": 12.7, "r²SCAN": 13.0}, {"member": "Mg on a site of C", "HSE06": 11.4, "DD-r²SCAN": 11.5, "r²SCAN": 11.7}, {"member": "O on a site of C", "HSE06": 3.6, "DD-r²SCAN": 3.7, "r²SCAN": 3.8}, {"member": "S on a site of C", "HSE06": 9.6, "DD-r²SCAN": 9.7, "r²SCAN": 9.8}, {"member": "Si on a site of C", "HSE06": 10.7, "DD-r²SCAN": 10.9, "r²SCAN": 11.1}, {"member": "Sn on a site of C", "HSE06": 17.3, "DD-r²SCAN": 17.5, "r²SCAN": 17.9}, {"member": "a vacancy of C", "HSE06": 2.4, "DD-r²SCAN": 2.4, "r²SCAN": 2.5}], "agreement": {"margin": 0.7, "all methods": {"on_each_member's_sign": {"agree": 8, "disagree": 0}, "on_each_pair's_order": {"agree": 25, "disagree": 0, "too_close_to_tell": 3}}, "DD-r²SCAN against HSE06": {"on_each_member's_sign": {"agree": 8, "disagree": 0}, "on_each_pair's_order": {"agree": 25, "disagree": 0, "too_close_to_tell": 3}, "mean_difference": 0.113, "mean_absolute_difference_as_percent_of_the_mean_size": 1.1, "mean_absolute_difference_in_changes_between_members_as_percent_of_their_mean_size": 1.2}, "r²SCAN against HSE06": {"on_each_member's_sign": {"agree": 8, "disagree": 0}, "on_each_pair's_order": {"agree": 25, "disagree": 0, "too_close_to_tell": 3}, "mean_difference": 0.325, "mean_absolute_difference_as_percent_of_the_mean_size": 3.3, "mean_absolute_difference_in_changes_between_members_as_percent_of_their_mean_size": 3.4}}}]}